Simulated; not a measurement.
{"property": "cleavage with guests", "host": "Cu", "host_structure": "fcc", "plane": "(1 0 0)", "guest": "Be on Cu sites", "coverage": "3.92 per nm², which is 1 in 4 of the plane's own cells", "series": ["The cleavage of fcc Cu on (1 0 0), with guests on Cu sites, 1 in 4 cells", "The cleavage of fcc Cu on (1 0 0), with Be on Cu sites"], "definition": "The guests lie in an ordered sheet at the cut. The work of separation is the energy to part the crystal at a cut, per unit area, and so is the sum of the two new faces' energies. The rigid one moves the two sides apart with no atom relaxed, and the traction is its slope with the opening. The relaxed work's change for each guest is the guest's energy on the new face less that in the crystal, which is the segregation energy in Rice and Wang's theory of embrittlement. A negative one weakens the crystal. The number of guests is fixed, as in a fast fracture, and every cell is neutral. The relaxed work takes them from their lowest form in the crystal to their lowest on a face, and the rigid one parts the crystal as it has relaxed around them. The rigid values are those of one cut. The cut one layer further along, or one that leaves the guests on the other half, can be weaker. Other defects of the same atoms in the crystal, such as an interstitial guest beside a vacancy, weren't searched, and may be lower. The z axis is the plane's normal, so a slab's upper face is (1 0 0).", "method": "r²SCAN in VASP 6.6.1 (a patched build), on 32 sites that are 14.3 Å thick, in a cell of 5.05 × 5.05 Å, with about 12.5 Å of vacuum once they're apart. The learned potential PET-MAD ranked the plane's cuts, of which r²SCAN's lowest was taken, and searched the clean faces for a reconstruction in this cell. It then relaxed the guest from the faces' outermost Cu sites, and from each sort of Cu site in the crystal, in 22 relaxations. r²SCAN relaxed the lowest forms, and every value and structure here is DFT's. In the crystal the plane's lattice and the cell's lean were held, and its height relaxed on the coarser mesh, so the traction at no opening isn't quite zero. The guest was given no moment of its own in its relaxations. Proposed forms in which a layer peels off, or a whole dense plane of a clean face slides onto other sites, were left out, since in a metastable crystal they begin another phase. The slab's middle, with 8 of its atoms, was held as in the crystal. The rest was relaxed on 36 k-points, and the energy is on 121 k-points, with Methfessel–Paxton smearing of 0.3 eV and, where its faces differ, a dipole correction. A relaxation had that only if the slab has a gap and its two vacuum levels differ by over 1 eV. The closed cell has the same points in the plane, and its cut was opened by lengthening its third vector, with fewer points along that as it opens, which can move the curve's tail by up to 3% of the work. All values are from plane waves to 600 eV and the PAW datasets Cu_GW and Be. Stresses were corrected for the basis's Pulay stress. The clean cells were run without spin. PBEsol, RPBE and r²SCAN+rVV10 repeated the key energies, and the traction at r²SCAN's peak, as single points on its structures, strained to their own lattices, but for r²SCAN+rVV10, which is on r²SCAN's. The other functionals had the starting moments of r²SCAN's magnetic states, and tried no others. Bader's charges are from critic2. Neighbours are listed out to 3.08 Å, or to 1.22 times the nearest one's distance if that is more, and gaps are those on the k-mesh. There is no spin–orbit coupling, zero-point motion or temperature.", "known_errors": "On the cases calculated so far, the main method missed its check against published measurements, most of them taken from abstracts or at second hand: against solutes' measured enthalpies of segregation to elements' surfaces, the sign was right in 63 of 69. The size was off by 85% (0.33 eV) at the median of 30, and typically 1.7 times the measured one, and the order was right in 87% of the pairs whose measurements differ by over 30%. In a few tests, a finer k-mesh, a thicker slab or single points in a second code, our DFT code, moved a guest's change in the relaxed work by about 0.01 eV, or under 1% of its cell's work. A harder search of 9 random cases moved none by over 0.01 eV. Those forms are included, but a face, or a guest on a site, may have a lower one too. The changes in the rigid work and the traction depend far more on the guest's form, and on how it lies to the cut: with N in AlN, two equally low forms give the first as 0.0 and −1.0 eV. ", "change_in_the_relaxed_work_eV_per_guest": {"r2SCAN": 0.06, "PBEsol": 0.07, "RPBE": 0.16, "r2SCAN+rVV10": 0.02}, "agreement_on_that_change": "A method is within 0.03 eV of zero, so the sign is unsure. The methods span 0.14 eV, or 181% of their mean size.", "change_in_the_relaxed_work_percent": {"r2SCAN": 1.1, "PBEsol": 1.2, "RPBE": 3.7, "r2SCAN+rVV10": 0.2}, "change_in_the_rigid_work_eV_per_guest": {"r2SCAN": 0.17, "PBEsol": 0.18, "RPBE": 0.31, "r2SCAN+rVV10": 0.12}, "change_in_the_peak_traction_percent": {"r2SCAN": 1.5, "PBEsol": 0.4, "RPBE": 4.4, "r2SCAN+rVV10": 0.7}, "agreement_on_the_traction's_change": "A method is within 1.5 percentage points of zero, so the sign is unsure. The methods span 4 percentage points, or 229% of their mean size.", "relaxed_work_of_separation_J_per_m2": {"with_guests": {"r2SCAN": 3.52, "PBEsol": 3.69, "RPBE": 2.58, "r2SCAN+rVV10": 4.08}, "clean": {"r2SCAN": 3.48, "PBEsol": 3.64, "RPBE": 2.49, "r2SCAN+rVV10": 4.07}}, "peak_traction_GPa": {"with_guests": {"r2SCAN": 23.9, "PBEsol": 25.0, "RPBE": 19.0, "r2SCAN+rVV10": 25.4}, "clean": {"r2SCAN": 23.5, "PBEsol": 24.9, "RPBE": 18.2, "r2SCAN+rVV10": 25.2}}, "cut": {"bonds_broken_in_the_cell": "16 Cu–Cu of 2.53 Å", "outermost_atoms": "4 Cu on both faces", "gap_between_its_atomic_planes_ang": 1.79}, "perfect_crystal_r2SCAN": {"space_group": "Fm-3m (225)", "conventional_cell_to_which_the_indices_refer": {"a_ang": 3.573}, "atoms": [{"element": "Cu", "neighbours_ang": "12 Cu at 2.527", "bader_charge_e": 0.0}]}, "guest_in_the_crystal_r2SCAN": {"distance_from_the_cut's_middle_ang": 0.87, "neighbours_ang": "8 Cu at 2.473, 4 Cu at 2.527", "bader_charge_e": 1.19, "expansion_along_the_normal_ang": -0.08, "starts_on_the_coarser_mesh": [{"start": "one of the search's", "ended": "as the one given"}], "structure": {"cell_ang": [[5.053, 0.0, 0.0], [0.0, 5.053, 0.0], [0.0, 0.0, 14.209]], "atoms_ang": ["Cu 1.246 1.246 0.848", "Cu 2.527 2.527 2.627", "Cu 3.789 3.789 4.427", "Cu 5.053 5.053 6.216", "Cu 6.318 6.318 8.005", "Cu 7.580 7.580 9.805", "Cu 8.861 8.861 11.585", "Cu 1.246 3.808 0.848", "Cu 2.527 5.053 2.637", "Cu 3.789 6.318 4.427", "Cu 5.053 7.580 6.216", "Cu 6.318 8.842 8.005", "Cu 7.580 10.107 9.795", "Cu 8.861 11.353 11.585", "Cu 10.107 12.634 13.320", "Cu 3.808 1.246 0.848", "Cu 5.053 2.527 2.637", "Cu 6.318 3.789 4.427", "Cu 7.580 5.053 6.216", "Cu 8.842 6.318 8.005", "Cu 10.107 7.580 9.795", "Cu 11.353 8.861 11.585", "Cu 12.634 10.107 13.320", "Cu 3.808 3.808 0.848", "Cu 5.053 5.053 2.655", "Cu 6.318 6.318 4.427", "Cu 7.580 7.580 6.216", "Cu 8.842 8.842 8.005", "Cu 10.107 10.107 9.777", "Cu 11.353 11.353 11.585", "Cu 12.634 12.634 13.320", "Be 10.107 10.107 13.320"]}}, "guest_on_a_face_r2SCAN": {"face": "upper", "height_over_the_host's_outermost_atom_ang": -0.25, "neighbours_ang": "4 Cu at 2.308, 4 Cu at 2.538", "bader_charge_e": 1.19, "work_function_eV": {"upper_face": 4.48, "lower_face": 4.55}, "starts_on_the_coarser_mesh": [{"start": "one of the search's", "ended": "as the one given"}], "structure": {"cell_ang": [[5.053, 0.0, 0.0], [0.0, 5.053, 0.0], [0.0, 0.0, 25.0]], "atoms_ang": ["Cu 1.263 1.263 6.286", "Cu 2.527 2.527 8.018", "Cu 3.790 3.790 9.817", "Cu 5.054 5.054 11.610", "Cu 6.317 6.317 13.397", "Cu 7.580 7.580 15.188", "Cu 8.847 8.847 16.989", "Cu 1.263 3.791 6.286", "Cu 2.527 5.054 8.019", "Cu 3.790 6.317 9.817", "Cu 5.054 7.580 11.610", "Cu 6.317 8.844 13.397", "Cu 7.580 10.107 15.189", "Cu 8.847 11.367 16.989", "Cu 10.107 12.634 18.692", "Cu 3.791 1.263 6.286", "Cu 5.054 2.527 8.019", "Cu 6.317 3.790 9.817", "Cu 7.580 5.054 11.610", "Cu 8.844 6.317 13.397", "Cu 10.107 7.580 15.189", "Cu 11.367 8.847 16.989", "Cu 12.634 10.107 18.692", "Cu 3.791 3.791 6.286", "Cu 5.054 5.054 8.018", "Cu 6.317 6.317 9.817", "Cu 7.580 7.580 11.610", "Cu 8.844 8.844 13.397", "Cu 10.107 10.107 15.191", "Cu 11.367 11.367 16.989", "Cu 12.634 12.634 18.710", "Be 10.107 10.107 18.457"]}}, "clean_slab_r2SCAN": {"work_function_eV": 4.56, "largest_move_from_the_crystal's_sites_ang": 0.03}, "rigid_opening_with_guests_r2SCAN": {"columns": ["opening_ang", "energy_J_per_m2", "traction_GPa"], "rows": ["0 | 0.0 | 0.09", "0.25 | 0.248 | 17.6", "0.45 | 0.664 | 23.0", "0.59 | 0.994 | 23.9", "0.65 | 1.138 | 23.7", "0.9 | 1.709 | 21.4", "1.4 | 2.573 | 13.2", "2.2 | 3.254 | 5.09", "apart | 3.619 | –"]}, "rigid_opening_clean_r2SCAN": {"columns": ["opening_ang", "energy_J_per_m2", "traction_GPa"], "rows": ["0 | 0.0 | 0.1", "0.25 | 0.249 | 17.7", "0.45 | 0.664 | 22.7", "0.58 | 0.967 | 23.5", "0.65 | 1.13 | 23.3", "0.9 | 1.684 | 20.7", "1.4 | 2.515 | 12.8", "2.2 | 3.167 | 4.8", "apart | 3.513 | –"]}, "run_times": ["r²SCAN relaxation of the crystal, in VASP (1 atoms): 227 s on 16 vCPUs (AMD EPYC).", "a search of cuts and their faces on the learned potential PET-MAD (8 atoms): 60 s on 16 vCPUs (AMD EPYC).", "r²SCAN relaxation of a slab, in VASP (8 atoms): 139 s on 16 vCPUs (AMD EPYC).", "r²SCAN relaxation of a slab, from a shake, in VASP (8 atoms): 301 s on 16 vCPUs (AMD EPYC).", "a search of faces in a wider cell on the learned potential PET-MAD (32 atoms): 388 s on 16 vCPUs (AMD EPYC).", "r²SCAN relaxation of a slab, in VASP, 2 runs (32 atoms): 531 to 767 s each on 32 vCPUs (AMD EPYC).", "r²SCAN relaxation of a slab, from a shake, in VASP (32 atoms): 2,096 s on 32 vCPUs (AMD EPYC).", "a search of a guest's sites on the learned potential PET-MAD (32 atoms): 64 s on 16 vCPUs (AMD EPYC).", "r²SCAN single point of the closed cell, in VASP, 3 runs (32 atoms): 516 to 689 s each on 32 vCPUs (AMD EPYC).", "r²SCAN single point of a slab, in VASP, 4 runs (32 atoms): 613 to 1,152 s each on 32 vCPUs (AMD EPYC).", "r²SCAN single point of a partly opened cut, in VASP, 14 runs (32 atoms): 367 to 800 s each on 32 vCPUs (AMD EPYC, Intel Xeon).", "PBEsol relaxation of the crystal, in VASP (1 atoms): 38 s on 16 vCPUs (AMD EPYC).", "PBEsol single point of the closed cell, in VASP, 2 runs (32 atoms): 482 to 679 s each on 32 vCPUs (AMD EPYC).", "PBEsol single point of a slab, in VASP, 4 runs (32 atoms): 470 to 573 s each on 32 vCPUs (AMD EPYC, Intel Xeon).", "PBEsol single point of a partly opened cut, in VASP, 2 runs (32 atoms): 432 to 497 s each on 32 vCPUs (AMD EPYC).", "RPBE relaxation of the crystal, in VASP (1 atoms): 43 s on 16 vCPUs (AMD EPYC).", "RPBE single point of the closed cell, in VASP, 2 runs (32 atoms): 410 to 736 s each on 32 vCPUs (AMD EPYC).", "RPBE single point of a slab, in VASP, 4 runs (32 atoms): 596 to 920 s each on 32 vCPUs (AMD EPYC).", "RPBE single point of a partly opened cut, in VASP, 2 runs (32 atoms): 307 to 484 s each on 32 vCPUs (AMD EPYC, Intel Xeon).", "r²SCAN+rVV10 single point of the closed cell, in VASP, 2 runs (32 atoms): 548 to 829 s each on 32 vCPUs (AMD EPYC, Intel Xeon).", "r²SCAN+rVV10 single point of a slab, in VASP, 4 runs (32 atoms): 634 to 994 s each on 32 vCPUs (AMD EPYC, Intel Xeon).", "r²SCAN+rVV10 single point of a partly opened cut, in VASP, 2 runs (32 atoms): 552 to 972 s each on 32 vCPUs (AMD EPYC).", "r²SCAN relaxation of the crystal with its guest, in VASP (32 atoms): 708 s on 32 vCPUs (AMD EPYC)."]}